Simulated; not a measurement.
{"reaction": "SiBr4 + AlCl3 → SiBr3Cl + AlBrCl2", "what": "Exchange of ligands in the gas: Br on Si changes places with Cl on the Al of AlCl3.", "about": "One reaction of two uncharged molecules in the gas. The first is a precursor for atomic layer or chemical vapour deposition, a fragment of one or the product of its earlier exchanges, and the other a co-reactant, etchant, by-product or radical that it may meet. Such reactions run where doses overlap, and are only analogues of those on a surface. The reaction was listed by rule, so the same pair may react faster in another way, and its molecules may never have been made. Each is taken as a monomer, though some, such as BH3 and many of Al's, dimerise. Formulas show which atoms are joined, and no multiple bonds.", "method": {"program": "PySCF 2.15.1, in Gaussian basis sets with density fitting. Elements beyond Kr have scalar-relativistic core potentials, and lighter ones no relativity.", "search": "The learned potential OrbMol-v2 searched each molecule's shapes, conformers and spins. It sought the path from random guesses with the bonds half made, and by drawing the free molecules together, and followed each saddle down on both sides. Isomers of one complex are taken to interconvert freely.", "structures": "The lowest few forms of each molecule and the lowest path's saddles were relaxed in ωB97X-D3(BJ), in def2-TZVP with def2-SVP on C and H. So were that path's intermediates, and the reactants' complex and the deepest one where the potential binds them by over 34 kJ/mol, in one whole spin. That functional also gave the harmonic vibrations (by finite differences), the dipoles, the Mayer bond orders and the Hirshfeld charges, whose free atoms are spherical, spin-restricted Hartree–Fock ones.", "energies": "Single points on those structures in def2-TZVPD, with no counterpoise correction. ωB97M-V is the main method, and each molecule has the spin that is lowest in it. Open shells are unrestricted, and so is a singlet saddle, pair's complex or molecule with a partly filled d shell, where ωB97X-D3(BJ) finds that lower. Those states were tested for stability only in that functional, from which the others start. The d⁰ molecules of Cr, Ru and Os were tested too, unless a doubt says otherwise, but are taken as open shells only where all four functionals prefer that by 8 kJ/mol or more, since exact exchange favours it. Other singlet molecules are restricted and untested. r²SCAN has no exact exchange, and usually puts barriers too low. Spin–orbit coupling is left out, but for the levels of free O, OH and halogen atoms, which are from separate first-order PBE0 runs in our DFT code.", "CCSD(T)": "On restricted Hartree–Fock orbitals with a frozen core, in def2-TZVPP, plus MP2's change on going to def2-QZVPP. It isn't extrapolated to a complete basis. Transition metals' outer s and p shells, and the d shells of Ga to Br and In to I, are correlated in these valence bases with no counterpoise correction, which overbinds their saddles and complexes (by up to 26 kJ/mol, or 39%, in a few tests in MP2).", "thermal_terms": "Ideal gases at 1 bar, of rigid rotors with unscaled harmonic vibrations, each in one conformer. The entropy of modes under about 100 cm⁻¹ is damped by Grimme's formula. All the methods share these terms.", "rates": "Transition-state theory from the free reactants over each saddle, with Eckart's tunnelling. That is in series with their meeting, as hard spheres 5 Å across, and with the products' parting, by detailed balance with such a meeting (or for a single product, with its falling apart at kT/h). They're forward rates, in the limit of high pressure, with any complex in a steady state. An error of 10 kJ/mol changes one eightfold at 300 °C. The shared entropies' error can be tenfold too, and isn't in the spread."}, "known_errors": ["Against measurements on small molecules, ωB97M-V missed three of our five marks. Its reaction enthalpies are off by 7 kJ/mol on average (8%) in 27 cases with no transition metal, which passed, and by 20 (24%) in 14 with one, which missed. Its 16 rates of abstraction are off threefold on average, which passed. Its 12 other rates are off twentyfold, and their changes between like cases by 106%, which missed. The worst are its only two of transition metals: Ti(NMe2)4 with NH3 is ten million times too slow, for no known reason, and Fe(CO)4 with H2, which changes spin, 20,000 times too fast. Its 20 activation energies are off by 7 kJ/mol (42%), which missed. In that order CCSD(T), which lacks that Ti case, is off by 6%, 16%, elevenfold, eightfold and 21%. Four more cases have no calculated rate. Nearly all the rates are of silanes and germanes, and none is of Mo, W, Ru, Rh or Ir, nor of an exchange between centres, a silylation, an addition to an oxo or a transfer of O.", "In 47 random cases with a rate, most of them small, a separate search from other random starts gave one over ten times higher in 1 (2%), by 300,000 times, and over ten times lower in 2.", "DFT refines only the potential's lowest saddle for a stage, unless that fails. "], "molecules": {"SiBr4": {"spin": "singlet", "reacting_bonds": ["Si–Br 2.18 Å, order 1.26"], "charges_e": ["Si +0.25"], "dipole_D": 0.01, "symmetry_number": 12}, "AlCl3": {"spin": "singlet", "reacting_bonds": ["Al–Cl 2.07 Å, order 1.27"], "charges_e": ["Al +0.54"], "dipole_D": 0.0, "symmetry_number": 6}, "SiBr3Cl": {"spin": "singlet", "reacting_bonds": ["Si–Cl 2.02 Å, order 1.26"], "charges_e": ["Si +0.28"], "dipole_D": 0.1, "symmetry_number": 3}, "AlBrCl2": {"spin": "singlet", "reacting_bonds": ["Al–Br 2.22 Å, order 1.27"], "charges_e": ["Al +0.51"], "dipole_D": 0.16, "symmetry_number": 2}}, "reaction_enthalpy_at_298_K_kJ_mol": {"ωB97M-V": -4.7, "PW6B95-D3(BJ)": -3.9, "PBE0-D3(BJ)": -4.1, "r²SCAN-D4": -4.3, "CCSD(T)": -4.0, "range": "0.8 kJ/mol, of values near zero", "signs": "agree"}, "of_which_zero_point_kJ_mol": 0.3, "reaction_entropy_at_298_K_J_mol_K": 21.8, "ωB97M-V_reaction_free_energy_at_1_bar_kJ_mol": {"100 °C": -12.9, "200 °C": -15.2, "300 °C": -17.6, "400 °C": -19.9}, "paths": [{"whole_spin": "singlet", "tries": 192, "path": "The lowest found. A lower one may exist.", "stages": [{"saddle_between": "the reactants' complex and the products' complex, by descents in DFT", "imaginary_mode_cm-1": "72i", "enthalpy_over_the_free_reactants_at_298_K_kJ_mol": {"ωB97M-V": 58.0, "PW6B95-D3(BJ)": 47.5, "PBE0-D3(BJ)": 47.3, "r²SCAN-D4": 56.4, "CCSD(T)": 64.2, "range": "16.9 kJ/mol, 31% of their mean size", "signs": "agree"}, "of_which_zero_point_kJ_mol": 1.8, "entropy_at_298_K_J_mol_K": -168.4, "parting": ["Si–Br 2.52 Å, order 0.66", "Al–Cl 2.24 Å, order 0.73"], "forming": ["Si–Cl 2.35 Å, order 0.66", "Al–Br 2.37 Å, order 0.76"], "charge_on_the_first_reactants_atoms_e": 0.07, "structure_Å": "Br 0.00 0.00 0.00; Si -1.04 1.03 -1.68; Br -1.68 -0.82 -2.73; Br 0.42 2.09 -2.90; Br -1.45 2.87 0.01; Al -2.87 3.96 -1.54; Cl -2.99 1.99 -2.58; Cl -1.84 5.35 -2.69; Cl -4.71 4.45 -0.69"}], "lowest_complexes_found": [{"what": "the products' complex", "enthalpy_over_the_free_reactants_at_298_K_kJ_mol": {"ωB97M-V": -36.6, "PW6B95-D3(BJ)": -40.3, "PBE0-D3(BJ)": -39.7, "r²SCAN-D4": -33.4, "range": "6.9 kJ/mol, 18% of their mean size", "signs": "agree"}, "entropy_at_298_K_J_mol_K": -145.6, "parting": ["Si–Br 3.96 Å, order 0.02", "Al–Cl 3.88 Å, order 0.00"], "forming": ["Si–Cl 2.00 Å, order 1.33", "Al–Br 2.24 Å, order 1.17"], "other_bonds_between_the_two": ["Br–Al 2.62 Å, order 0.42"], "charge_on_the_first_reactants_atoms_e": 0.12}, {"what": "the reactants' complex", "enthalpy_over_the_free_reactants_at_298_K_kJ_mol": {"ωB97M-V": -33.6, "PW6B95-D3(BJ)": -38.5, "PBE0-D3(BJ)": -37.5, "r²SCAN-D4": -31.4, "range": "7.1 kJ/mol, 20% of their mean size", "signs": "agree"}, "entropy_at_298_K_J_mol_K": -145.1, "parting": ["Si–Br 2.25 Å, order 1.01", "Al–Cl 2.09 Å, order 1.18"], "forming": ["Si–Cl 3.82 Å, order 0.02", "Al–Br 2.61 Å, order 0.42"], "charge_on_the_first_reactants_atoms_e": 0.28}]}], "rates": {"°C": [100, 200, 300, 400], "log10_rate_constant_cm3_per_molecule_and_s": {"ωB97M-V": [-23.4, -21.6, -20.4, -19.5], "PW6B95-D3(BJ)": [-22.0, -20.5, -19.5, -18.7], "PBE0-D3(BJ)": [-21.9, -20.4, -19.4, -18.7], "r²SCAN-D4": [-23.2, -21.4, -20.3, -19.4], "CCSD(T)": [-24.3, -22.3, -21.0, -20.0], "range": [2.4, 1.9, 1.6, 1.3]}, "ωB97M-V_log10_chance_per_collision": [-13.8, -12.0, -10.8, -10.0], "ωB97M-V_limited_at_300_°C_by": "a saddle", "ωB97M-V_tunnelling_factor_at_the_highest_saddle": [1.0, 1.0, 1.0, 1.0]}, "run_times": ["search over shapes, conformers and spins, with the learned potential OrbMol-v2, 4 runs (4 to 5 atoms): 11 to 17 s each on 4 vCPUs (AMD EPYC).", "ωB97X-D3(BJ) relaxations and vibrations, and single points in four functionals, in PySCF, 3 runs (4 to 5 atoms): 91 to 312 s each on 8 vCPUs (AMD EPYC).", "ωB97X-D3(BJ) relaxations and vibrations, and single points in four functionals, in PySCF (4 atoms): 68 s on 4 vCPUs (AMD EPYC).", "search for a reaction's path, with the learned potential OrbMol-v2, 2 runs (9 atoms): 142 to 278 s each on 16 vCPUs (AMD EPYC).", "ωB97X-D3(BJ) saddle search and vibrations, and single points in four functionals, in PySCF (9 atoms): 4,230 s on 16 vCPUs (AMD EPYC).", "ωB97X-D3(BJ) relaxation of a complex, its vibrations, and single points in four functionals, in PySCF, 2 runs (9 atoms): 1,417 to 1,591 s each on 16 vCPUs (AMD EPYC, Intel Xeon).", "CCSD(T) in a triple-zeta basis, and MP2 in that and a quadruple-zeta one, in PySCF (9 atoms): 9,008 s on 32 vCPUs (AMD EPYC).", "CCSD(T) in a triple-zeta basis, and MP2 in that and a quadruple-zeta one, in PySCF, 2 runs (5 atoms): 273 to 351 s each on 16 vCPUs (AMD EPYC).", "CCSD(T) in a triple-zeta basis, and MP2 in that and a quadruple-zeta one, in PySCF (4 atoms): 81 s on 4 vCPUs (AMD EPYC).", "CCSD(T) in a triple-zeta basis, and MP2 in that and a quadruple-zeta one, in PySCF (4 atoms): 89 s on 8 vCPUs (AMD EPYC)."]}